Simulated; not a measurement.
{"material": "P6₃/mmc WS₂(0001) on F-43m GaP(110)", "family": "junctions of semiconductors and insulators", "design": {"substrate": "GaP", "film": "WS2", "fit": 1}, "method": "One abrupt interface between two stoichiometric slabs in vacuum, at 0 K, with the film strained to the substrate. Indices are on the axes of each space group's standard setting. Each crystal was relaxed beforehand in r²SCAN+rVV10 in VASP. The learned potential PET-MAD ranked its faces and endings, and with D3 chose the arrangement, and but for magnetic metals and some other magnets set the film's thinning and inner displacements and each slab's far face, which DFT holds as they are. r²SCAN+rVV10 in our DFT code (PAW, 480 eV, dipole correction) relaxed up to 6 Å on each side of the interface, and the same atoms of each slab alone, for up to three pairs of endings. The values are those of the pair with the highest work of separation less the cost of its two cuts, which is the potential's less what the bare slabs gain in DFT. Band edges are those of the unstrained bulk crystals in HSE06, plus any spin–orbit shift from r²SCAN in VASP, lined up by the atoms' potentials in each slab's middle, and followed to the interface along any field there.", "check_against_measurements": {"summary": "The valence offsets were compared with published measurements on 103 pairs, whatever face was measured, and the conduction offsets on 40, many of them derived from measured gaps. They were 0.91 and 0.93 eV off (root mean square). Half of the valence offsets were within 0.38 eV, but 19 missed by over 1 eV, and the worst by 3.9 eV. Sorted afterwards, those with a face that is said to be made neutral by a partly filled plane, or with a warning of a field, did no better than predicting no change, and those with a gap of over 6 eV were about 1.2 eV off. The work and the dipole are unchecked. About a fifth of the library was added after this comparison: most of its magnets, ordered alloys and semimetals, every crystal of over 24 atoms, and those with Pr, Nd or a noble gas.", "properties": {"valence offset": {"bar": "missed, with a mean error in a change of 0.92 eV, against a bar of 0.35 and 1.76 for predicting no change", "least_change_taken_as_resolved": "0.95 eV"}, "conduction offset": {"bar": "missed, with a mean error in a change of 0.70 eV, against a bar of 0.35 and 1.42 for predicting no change", "least_change_taken_as_resolved": "0.95 eV"}}}, "known_limit": "Our DFT code often warns that a k-mesh, which is shifted off Γ, lacks the crystal's symmetry. For 107 bulk crystals with that warning, the HSE06 gaps were within 0.1 eV of VASP's. Its effect on the slabs is untested.", "warnings": ["Nothing tests how far the two crystals would react in time, or whether this interface could be grown. Other faces, endings or oxygen contents can give very different values."], "caution": "Some of these results are doubtful; see the notes after them.", "substrate": {"formula": "GaP", "space_group": "F-43m", "lattice_lengths_A": [5.434, 5.434, 5.434], "face": "(110)", "cells_in_the_ending": 1, "outer_planes_before_relaxing": "GaP, GaP at 1.9 Å", "on_the_relaxed_bare_face": "each element's outermost atom lies at a depth of 0.0 Å for P and 0.6 Å for Ga", "hse06_gap_eV": 2.21, "r2scan_rvv10_gap_without_spin_orbit_coupling_eV": 1.79, "spin_orbit_coupling_included": true, "bare_ionisation_energy_eV": 5.75, "bare_electron_affinity_eV": 3.53}, "film": {"formula": "WS2", "space_group": "P6_3/mmc", "lattice_lengths_A": [3.167, 3.167, 12.419], "face": "(0001)", "cells_in_the_ending": 1, "outer_planes_before_relaxing": "S, W at 1.6 Å", "on_the_relaxed_bare_face": "each element's outermost atom lies at a depth of 0.0 Å for S and 1.6 Å for W", "note": "The lattice lengths are the unstrained crystal's, and the bare levels the strained film's.", "hse06_gap_eV": 1.5, "r2scan_rvv10_gap_without_spin_orbit_coupling_eV": 1.11, "spin_orbit_coupling_included": true, "bare_ionisation_energy_eV": 5.34, "bare_electron_affinity_eV": 3.84}, "fit": "10 cells of WS₂(0001) on 4 of GaP(110), with [1-100] along [001], in 83.5 Å² and 200 atoms; the film is strained by −0.9% and −2.9% in the plane and +1.5% along its normal", "values": {"valence_offset_eV": 0.41, "conduction_offset_eV": -0.3, "work_of_separation_J_per_m2": 0.26, "shortest_distance_across_A": 3.4, "interface_dipole_eV": 0.0, "alignment": "straddling (type I), with the lower conduction edge in WS₂ and the higher valence edge in WS₂"}, "standard_errors": {}, "definitions": {"valence_offset_eV": "The film's valence edge less the substrate's.", "conduction_offset_eV": "The film's conduction edge less the substrate's.", "work_of_separation_J_per_m2": "The energy to part the interface into two relaxed slabs, with the film still strained.", "shortest_distance_across_A": "The shortest distance between an atom of the substrate and one of the film.", "interface_dipole_eV": "How far joining raises the film's levels against the substrate's, from where a common vacuum level puts them."}, "search": ["the learned potential PET-MAD, with D3's dispersion, relaxed 32 placings, and has a work of separation of 0.30 J/m² for this one", "GaP ends, before relaxing and in one cell of its face, in GaP, GaP at 1.9 Å", "WS₂ ends, before relaxing and in one cell of its face, in S, W at 1.6 Å"], "other_endings": [], "bonding": "shortest distance across 3.40 Å (S–P, the film's atom first); contacts within 1.17 times their covalent radii and 0.7 Å of both atoms' shortest: none", "structure": {"cell_A": [[0.0, 5.434, 0.0], [-15.371, 0.0, 0.0], [0.0, 0.0, 56.0]], "symbols": "Ga P Ga P Ga P Ga P Ga P Ga P Ga P Ga P Ga P Ga P Ga P Ga P Ga P Ga P Ga P Ga P Ga P Ga P Ga P Ga P Ga P Ga P Ga P Ga P Ga P Ga P Ga P Ga P Ga P Ga P Ga P Ga P Ga P Ga P Ga P Ga P Ga P Ga P Ga P Ga P S W S S W S S W S S W S S W S S W S S W S S W S S W S S W S S W S S W S S W S S W S S W S S W S S W S S W S S W S S W S S W S S W S S W S S W S S W S S W S S W S S W S S W S S W S S W S S W S S W S S W S S W S S W S S W S S W S S W S S W S", "substrate_atoms": 80, "positions_from_the_learned_potential_A": [[-9.61, 2.34, 7.31], [-11.53, 1.2, 6.71], [-11.53, 0.0, 8.76], [-9.61, 4.08, 8.85], [-9.61, 2.7, 10.78], [-11.53, 1.34, 10.74], [-11.53, 0.0, 12.68], [-9.61, 4.08, 12.68], [-9.61, 2.72, 14.6], [-11.53, 1.36, 14.6], [-11.53, 0.0, 16.52], [-9.61, 4.08, 16.52], [-9.61, 2.72, 18.44], [-11.53, 1.36, 18.44], [-11.53, 5.42, 20.34], [-9.6, 4.06, 20.37], [-9.61, 2.73, 22.34], [-11.53, 1.37, 22.27], [-11.53, 5.08, 23.81], [-9.61, 3.93, 24.4], [-5.77, 2.34, 7.31], [-7.69, 1.2, 6.71], [-7.69, 0.0, 8.76], [-5.77, 4.08, 8.85], [-5.76, 2.7, 10.78], [-7.69, 1.34, 10.74], [-7.69, 0.0, 12.68], [-5.76, 4.08, 12.68], [-5.76, 2.72, 14.6], [-7.69, 1.36, 14.6], [-7.69, 0.0, 16.52], [-5.76, 4.08, 16.52], [-5.76, 2.72, 18.44], [-7.69, 1.36, 18.44], [-7.68, 5.42, 20.34], [-5.76, 4.06, 20.37], [-5.76, 2.73, 22.34], [-7.69, 1.37, 22.27], [-7.69, 5.08, 23.81], [-5.78, 3.93, 24.38], [-1.93, 2.34, 7.31], [-3.85, 1.2, 6.71], [-3.84, 0.0, 8.76], [-1.92, 4.08, 8.85], [-1.92, 2.7, 10.78], [-3.84, 1.34, 10.74], [-3.84, 0.0, 12.68], [-1.92, 4.08, 12.68], [-1.92, 2.72, 14.6], [-3.84, 1.36, 14.6], [-3.84, 0.0, 16.52], [-1.92, 4.08, 16.52], [-1.92, 2.72, 18.44], [-3.84, 1.36, 18.44], [-3.84, 5.42, 20.35], [-1.92, 4.06, 20.37], [-1.92, 2.73, 22.34], [-3.85, 1.37, 22.28], [-3.85, 5.08, 23.84], [-1.92, 3.93, 24.37], [-13.46, 2.34, 7.31], [-0.01, 1.2, 6.71], [-0.0, 0.0, 8.76], [-13.45, 4.08, 8.85], [-13.45, 2.7, 10.78], [-0.0, 1.34, 10.74], [0.0, 0.0, 12.68], [-13.45, 4.08, 12.68], [-13.45, 2.72, 14.6], [0.0, 1.36, 14.6], [0.0, 0.0, 16.52], [-13.45, 4.08, 16.52], [-13.45, 2.72, 18.44], [0.0, 1.36, 18.44], [-15.37, 5.42, 20.34], [-13.45, 4.06, 20.37], [-13.45, 2.73, 22.34], [-0.0, 1.37, 22.27], [-15.37, 5.08, 23.83], [-13.44, 3.93, 24.38], [-2.0, 0.79, 49.29], [-0.47, 1.7, 47.7], [-2.0, 0.79, 46.12], [-0.46, 1.71, 43.07], [-1.99, 0.8, 41.48], [-0.46, 1.71, 39.9], [-1.99, 0.81, 36.76], [-0.46, 1.72, 35.18], [-1.99, 0.81, 33.6], [-0.46, 5.3, 30.59], [-2.0, 4.39, 29.0], [-0.46, 5.31, 27.42], [-5.08, 0.79, 49.29], [-3.54, 1.7, 47.7], [-5.08, 0.79, 46.12], [-3.53, 1.71, 43.07], [-5.07, 0.8, 41.48], [-3.53, 1.71, 39.9], [-5.07, 0.81, 36.76], [-3.53, 1.72, 35.18], [-5.07, 0.81, 33.6], [-3.54, 5.3, 30.59], [-5.07, 4.4, 29.0], [-3.54, 5.31, 27.42], [-3.54, 3.51, 49.29], [-2.0, 4.42, 47.7], [-3.54, 3.51, 46.12], [-1.99, 4.43, 43.07], [-3.53, 3.52, 41.48], [-1.99, 4.43, 39.9], [-3.53, 3.52, 36.76], [-1.99, 4.43, 35.18], [-3.53, 3.52, 33.6], [-2.0, 2.59, 30.59], [-3.54, 1.67, 29.02], [-2.0, 2.58, 27.44], [-8.15, 0.79, 49.29], [-6.62, 1.7, 47.7], [-8.15, 0.79, 46.12], [-6.61, 1.71, 43.07], [-8.14, 0.8, 41.48], [-6.61, 1.71, 39.9], [-8.14, 0.81, 36.76], [-6.61, 1.72, 35.18], [-8.14, 0.81, 33.6], [-6.61, 5.31, 30.58], [-8.15, 4.4, 29.0], [-6.61, 5.32, 27.42], [-6.61, 3.51, 49.29], [-5.08, 4.42, 47.7], [-6.61, 3.51, 46.12], [-5.07, 4.43, 43.07], [-6.61, 3.52, 41.48], [-5.07, 4.43, 39.9], [-6.61, 3.52, 36.76], [-5.07, 4.43, 35.18], [-6.61, 3.52, 33.6], [-5.08, 2.59, 30.59], [-6.61, 1.68, 29.01], [-5.06, 2.58, 27.43], [-11.22, 0.79, 49.29], [-9.69, 1.7, 47.7], [-11.23, 0.79, 46.12], [-9.68, 1.71, 43.07], [-11.22, 0.8, 41.48], [-9.68, 1.71, 39.9], [-11.22, 0.81, 36.76], [-9.68, 1.72, 35.18], [-11.22, 0.81, 33.6], [-9.69, 5.32, 30.58], [-11.22, 4.4, 29.0], [-9.68, 5.32, 27.42], [-9.69, 3.51, 49.29], [-8.15, 4.42, 47.7], [-9.69, 3.51, 46.12], [-8.14, 4.43, 43.07], [-9.68, 3.52, 41.48], [-8.14, 4.43, 39.9], [-9.68, 3.52, 36.76], [-8.14, 4.43, 35.18], [-9.68, 3.52, 33.6], [-8.15, 2.6, 30.58], [-9.68, 1.69, 29.0], [-8.14, 2.59, 27.41], [-14.3, 0.79, 49.29], [-12.76, 1.7, 47.7], [-14.3, 0.79, 46.12], [-12.75, 1.71, 43.07], [-14.29, 0.8, 41.48], [-12.75, 1.71, 39.9], [-14.29, 0.81, 36.76], [-12.75, 1.72, 35.18], [-14.29, 0.81, 33.6], [-12.76, 5.31, 30.58], [-14.3, 4.4, 29.0], [-12.76, 5.32, 27.42], [-12.76, 3.51, 49.29], [-11.23, 4.42, 47.7], [-12.76, 3.51, 46.12], [-11.22, 4.43, 43.07], [-12.75, 3.52, 41.48], [-11.22, 4.43, 39.9], [-12.75, 3.52, 36.76], [-11.22, 4.43, 35.18], [-12.75, 3.52, 33.6], [-11.22, 2.6, 30.58], [-12.76, 1.69, 29.0], [-11.22, 2.6, 27.41], [-0.46, 3.51, 49.29], [-14.3, 4.42, 47.7], [-0.47, 3.51, 46.12], [-14.29, 4.43, 43.07], [-0.46, 3.52, 41.48], [-14.29, 4.43, 39.9], [-0.46, 3.52, 36.76], [-14.29, 4.43, 35.18], [-0.46, 3.52, 33.6], [-14.29, 2.6, 30.59], [-0.46, 1.67, 29.02], [-14.31, 2.58, 27.42]], "relaxed_positions_A": [[-9.61, 2.34, 7.31], [-11.53, 1.2, 6.71], [-11.53, 0.0, 8.76], [-9.61, 4.08, 8.85], [-9.61, 2.7, 10.78], [-11.53, 1.34, 10.74], [-11.53, 0.0, 12.68], [-9.61, 4.08, 12.68], [-9.61, 2.72, 14.6], [-11.53, 1.36, 14.6], [-11.53, 0.0, 16.52], [-9.61, 4.08, 16.52], [-9.61, 2.72, 18.44], [-11.53, 1.36, 18.44], [-11.53, 5.43, 20.34], [-9.61, 4.06, 20.37], [-9.61, 2.73, 22.34], [-11.53, 1.37, 22.27], [-11.52, 5.07, 23.8], [-9.61, 3.92, 24.38], [-5.77, 2.34, 7.31], [-7.69, 1.2, 6.71], [-7.69, 0.0, 8.76], [-5.77, 4.08, 8.85], [-5.76, 2.7, 10.78], [-7.69, 1.34, 10.74], [-7.69, 0.0, 12.68], [-5.76, 4.08, 12.68], [-5.76, 2.72, 14.6], [-7.69, 1.36, 14.6], [-7.69, 0.0, 16.52], [-5.76, 4.08, 16.52], [-5.76, 2.72, 18.44], [-7.69, 1.36, 18.44], [-7.68, 5.43, 20.34], [-5.76, 4.06, 20.37], [-5.76, 2.73, 22.34], [-7.69, 1.37, 22.27], [-7.69, 5.07, 23.8], [-5.77, 3.93, 24.37], [-1.93, 2.34, 7.31], [-3.85, 1.2, 6.71], [-3.84, 0.0, 8.76], [-1.92, 4.08, 8.85], [-1.92, 2.7, 10.78], [-3.84, 1.34, 10.74], [-3.84, 0.0, 12.68], [-1.92, 4.08, 12.68], [-1.92, 2.72, 14.6], [-3.84, 1.36, 14.6], [-3.84, 0.0, 16.52], [-1.92, 4.08, 16.52], [-1.92, 2.72, 18.44], [-3.84, 1.36, 18.44], [-3.84, 5.42, 20.35], [-1.92, 4.06, 20.37], [-1.92, 2.73, 22.34], [-3.84, 1.37, 22.27], [-3.85, 5.07, 23.81], [-1.92, 3.93, 24.37], [-13.46, 2.34, 7.31], [-0.01, 1.2, 6.71], [-0.0, 0.0, 8.76], [-13.45, 4.08, 8.85], [-13.45, 2.7, 10.78], [-0.0, 1.34, 10.74], [0.0, 0.0, 12.68], [-13.45, 4.08, 12.68], [-13.45, 2.72, 14.6], [0.0, 1.36, 14.6], [0.0, 0.0, 16.52], [-13.45, 4.08, 16.52], [-13.45, 2.72, 18.44], [0.0, 1.36, 18.44], [-15.37, 5.42, 20.34], [-13.45, 4.06, 20.37], [-13.45, 2.73, 22.34], [0.0, 1.37, 22.27], [-15.37, 5.07, 23.81], [-13.44, 3.93, 24.38], [-2.01, 0.8, 49.56], [-0.47, 1.71, 47.98], [-2.01, 0.8, 46.39], [-0.46, 1.72, 43.34], [-2.0, 0.81, 41.76], [-0.46, 1.72, 40.17], [-2.0, 0.82, 37.03], [-0.46, 1.73, 35.45], [-2.0, 0.82, 33.87], [-0.46, 5.3, 30.64], [-2.0, 4.39, 29.05], [-0.46, 5.31, 27.47], [-5.08, 0.8, 49.56], [-3.55, 1.71, 47.98], [-5.08, 0.8, 46.39], [-3.54, 1.72, 43.34], [-5.07, 0.81, 41.76], [-3.54, 1.72, 40.17], [-5.07, 0.82, 37.03], [-3.54, 1.73, 35.45], [-5.07, 0.82, 33.87], [-3.54, 5.29, 30.64], [-5.08, 4.39, 29.05], [-3.54, 5.31, 27.47], [-3.54, 3.52, 49.56], [-2.01, 4.43, 47.98], [-3.55, 3.52, 46.39], [-2.0, 4.44, 43.34], [-3.54, 3.53, 41.76], [-2.0, 4.44, 40.17], [-3.54, 3.54, 37.03], [-2.0, 4.45, 35.45], [-3.54, 3.53, 33.87], [-2.0, 2.59, 30.65], [-3.54, 1.67, 29.07], [-2.0, 2.57, 27.49], [-8.16, 0.8, 49.56], [-6.62, 1.71, 47.98], [-8.16, 0.8, 46.39], [-6.61, 1.72, 43.34], [-8.15, 0.81, 41.76], [-6.61, 1.72, 40.17], [-8.15, 0.82, 37.03], [-6.61, 1.73, 35.45], [-8.15, 0.82, 33.87], [-6.61, 5.3, 30.64], [-8.15, 4.4, 29.05], [-6.61, 5.32, 27.47], [-6.62, 3.52, 49.56], [-5.08, 4.43, 47.98], [-6.62, 3.52, 46.39], [-5.07, 4.44, 43.34], [-6.61, 3.53, 41.76], [-5.07, 4.44, 40.17], [-6.61, 3.54, 37.03], [-5.07, 4.45, 35.45], [-6.61, 3.53, 33.87], [-5.08, 2.59, 30.65], [-6.61, 1.68, 29.07], [-5.07, 2.58, 27.48], [-11.23, 0.8, 49.56], [-9.7, 1.71, 47.98], [-11.23, 0.8, 46.39], [-9.69, 1.72, 43.34], [-11.22, 0.81, 41.76], [-9.69, 1.72, 40.17], [-11.22, 0.82, 37.03], [-9.69, 1.73, 35.45], [-11.22, 0.82, 33.87], [-9.69, 5.31, 30.64], [-11.22, 4.4, 29.05], [-9.69, 5.32, 27.48], [-9.69, 3.52, 49.56], [-8.16, 4.43, 47.98], [-9.69, 3.52, 46.39], [-8.15, 4.44, 43.34], [-9.69, 3.53, 41.76], [-8.15, 4.44, 40.17], [-9.69, 3.54, 37.03], [-8.15, 4.45, 35.45], [-9.69, 3.53, 33.87], [-8.15, 2.6, 30.64], [-9.69, 1.69, 29.06], [-8.14, 2.59, 27.47], [-14.3, 0.8, 49.56], [-12.77, 1.71, 47.98], [-14.31, 0.8, 46.39], [-12.76, 1.72, 43.34], [-14.3, 0.81, 41.76], [-12.76, 1.72, 40.17], [-14.3, 0.82, 37.03], [-12.76, 1.73, 35.45], [-14.3, 0.82, 33.87], [-12.76, 5.31, 30.64], [-14.3, 4.39, 29.05], [-12.76, 5.32, 27.47], [-12.77, 3.52, 49.56], [-11.23, 4.43, 47.98], [-12.77, 3.52, 46.39], [-11.22, 4.44, 43.34], [-12.76, 3.53, 41.76], [-11.22, 4.44, 40.17], [-12.76, 3.54, 37.03], [-11.22, 4.45, 35.45], [-12.76, 3.53, 33.87], [-11.22, 2.6, 30.64], [-12.76, 1.68, 29.06], [-11.23, 2.59, 27.47], [-0.47, 3.52, 49.56], [-14.31, 4.43, 47.98], [-0.47, 3.52, 46.39], [-14.3, 4.44, 43.34], [-0.46, 3.53, 41.76], [-14.3, 4.44, 40.17], [-0.46, 3.54, 37.03], [-14.3, 4.45, 35.45], [-0.46, 3.53, 33.87], [-14.3, 2.59, 30.65], [-0.46, 1.67, 29.07], [-14.31, 2.58, 27.48]], "largest_force_eV_per_A": 0.018}, "notes_on_the_results": {"warnings": ["The joined cell has rearranged, moving an atom of S in WS₂ by 1.9 Å, and another search could end elsewhere.", "Alone, the slab of WS₂ has rearranged, moving an atom of S by 1.8 Å, much as in the joined cell. Its bare levels are that slab's, and the work is measured against it."]}, "run_times": ["structure search with the learned potential PET-MAD and D3 (200 atoms): 271 s on 16 vCPUs (AMD EPYC).", "r²SCAN+rVV10 potentials and edges of a bulk crystal in our DFT code, 2 runs (2 to 6 atoms): 3 to 7 s each on 16 vCPUs (AMD EPYC).", "HSE06 band edges of a bulk crystal in our DFT code, 2 runs (2 to 6 atoms): 8 to 10 s each on 16 vCPUs (AMD EPYC, Intel Xeon).", "r²SCAN+rVV10 relaxation of a slab in our DFT code, 3 runs (80 to 200 atoms): 41 to 1,409 s each on 16 vCPUs (AMD EPYC, Intel Xeon).", "r²SCAN+rVV10 single point of a slab in our DFT code, 3 runs (80 to 200 atoms): 32 to 193 s each on 16 vCPUs (AMD EPYC, Intel Xeon)."]}